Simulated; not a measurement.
{"series": "The size of an interstitial Cu in crystals with a gap, at the charge 0", "what_changes": "the host", "about": "These values are gathered from the members' own records, and the series may have further members that aren't given here. A pair of members is compared in the methods that have both. The methods disagree on it if two put it in opposite orders, each by more than any stated margin, and it's otherwise too close to tell if one is within that margin. Signs are counted likewise. A percentage is null where the mean size is within the margin. Agreement between methods doesn't show that they're right.", "quantities": [{"quantity": "the relaxation volume, in Å³", "methods_and_checks": ["Plane-wave PAW DFT, from supercells' stresses, with each method on its own lattice. Against measurements, and as a share of their mean size, HSE06 missed the volumes of 12 dopants in Si, Ge, GaAs and diamond by 20% on average, the pressure shifts of 16 levels in Si, Ge, GaAs and InP by 19%, and the traceless dipoles of 6 defects in Si and diamond by 26%, with every clear sign right. Most of those levels' shifts are largely the band's own. No other host was checked, and so no oxide or nitride."], "members": [{"member": "SiGe ordered as zinc blende", "HSE06": 7.4, "DD-r²SCAN": 6.9, "r²SCAN": 6.9}, {"member": "silicon", "HSE06": 4.8, "DD-r²SCAN": 4.3, "r²SCAN": 4.1}], "agreement": {"margin": 0.7, "all methods": {"on_each_member's_sign": {"agree": 2, "disagree": 0}, "on_each_pair's_order": {"agree": 1, "disagree": 0}}, "DD-r²SCAN against HSE06": {"on_each_member's_sign": {"agree": 2, "disagree": 0}, "on_each_pair's_order": {"agree": 1, "disagree": 0}, "mean_difference": -0.5, "mean_absolute_difference_as_percent_of_the_mean_size": 8.2, "mean_absolute_difference_in_changes_between_members_as_percent_of_their_mean_size": 0.0}, "r²SCAN against HSE06": {"on_each_member's_sign": {"agree": 2, "disagree": 0}, "on_each_pair's_order": {"agree": 1, "disagree": 0}, "mean_difference": -0.6, "mean_absolute_difference_as_percent_of_the_mean_size": 9.8, "mean_absolute_difference_in_changes_between_members_as_percent_of_their_mean_size": 7.7}}}]}